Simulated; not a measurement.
{"series": "Slip in C11b MoSi2", "what_changes": "the fault or slip", "about": "These values are gathered from the members' own records, and the series may have further members that aren't given here. A pair of members is compared in the methods that have both. The methods disagree on it if two put it in opposite orders, each by more than any stated margin, and it's otherwise too close to tell if one is within that margin. Signs are counted likewise. A percentage is null where the mean size is within the margin. Agreement between methods doesn't show that they're right.", "quantities": [{"quantity": "the highest energy on the straight path, in mJ/m²", "methods_and_checks": ["r²SCAN relaxed a member in the DFT code, with plane waves and PAW, and any other functional is a single point on that structure, scaled to its own volume but for HSE06 and TASK. The energy of slip hasn't been checked against measurements."], "members": [{"member": "slip by 1/2[1 -1 1] on (1 1 0)", "r2SCAN": 2538.0, "PBEsol": 2384.0, "RPBE": 2209.0, "LDA": 2416.0}, {"member": "slip by [1 0 0] on (0 0 1)", "r2SCAN": 3153.0, "PBEsol": 3168.0, "RPBE": 2852.0, "LDA": 3186.0}, {"member": "slip by [1 0 0] on (0 1 0)", "r2SCAN": 2275.0, "PBEsol": 2425.0, "RPBE": 2132.0, "LDA": 2428.0}, {"member": "slip by [1 0 0] on (0 1 1)", "r2SCAN": 2024.0, "PBEsol": 2101.0, "RPBE": 1854.0, "LDA": 2091.0}, {"member": "slip by [1 0 0] on (0 1 3)", "r2SCAN": 3156.0, "PBEsol": 3052.0, "RPBE": 2780.0, "LDA": 3084.0}], "agreement": {"margin": 5.0, "all methods": {"on_each_member's_sign": {"agree": 5, "disagree": 0}, "on_each_pair's_order": {"agree": 8, "disagree": 1, "too_close_to_tell": 1}}, "PBEsol against r2SCAN": {"on_each_member's_sign": {"agree": 5, "disagree": 0}, "on_each_pair's_order": {"agree": 8, "disagree": 1, "too_close_to_tell": 1}, "mean_difference": -3.2, "mean_absolute_difference_as_percent_of_the_mean_size": 3.8, "mean_absolute_difference_in_changes_between_members_as_percent_of_their_mean_size": 25.1}, "RPBE against r2SCAN": {"on_each_member's_sign": {"agree": 5, "disagree": 0}, "on_each_pair's_order": {"agree": 9, "disagree": 0, "too_close_to_tell": 1}, "mean_difference": -264.0, "mean_absolute_difference_as_percent_of_the_mean_size": 10.0, "mean_absolute_difference_in_changes_between_members_as_percent_of_their_mean_size": 19.9}, "LDA against r2SCAN": {"on_each_member's_sign": {"agree": 5, "disagree": 0}, "on_each_pair's_order": {"agree": 8, "disagree": 1, "too_close_to_tell": 1}, "mean_difference": 11.8, "mean_absolute_difference_as_percent_of_the_mean_size": 3.4, "mean_absolute_difference_in_changes_between_members_as_percent_of_their_mean_size": 21.9}}}, {"quantity": "the highest energy on the path that relaxes sideways, in mJ/m²", "methods_and_checks": ["r²SCAN relaxed a member in the DFT code, with plane waves and PAW, and any other functional is a single point on that structure, scaled to its own volume but for HSE06 and TASK. The energy of slip hasn't been checked against measurements."], "members": [{"member": "slip by 1/2[1 -1 1] on (1 1 0)", "r2SCAN": 2238.0, "PBEsol": 2074.0, "RPBE": 1947.0, "LDA": 2118.0}, {"member": "slip by [1 0 0] on (0 1 0)", "r2SCAN": 2193.0, "PBEsol": 2350.0, "RPBE": 2061.0, "LDA": 2352.0}], "agreement": {"margin": 5.0, "all methods": {"on_each_member's_sign": {"agree": 2, "disagree": 0}, "on_each_pair's_order": {"agree": 0, "disagree": 1}}, "PBEsol against r2SCAN": {"on_each_member's_sign": {"agree": 2, "disagree": 0}, "on_each_pair's_order": {"agree": 0, "disagree": 1}, "mean_difference": -3.5, "mean_absolute_difference_as_percent_of_the_mean_size": 7.2, "mean_absolute_difference_in_changes_between_members_as_percent_of_their_mean_size": 713.3}, "RPBE against r2SCAN": {"on_each_member's_sign": {"agree": 2, "disagree": 0}, "on_each_pair's_order": {"agree": 0, "disagree": 1}, "mean_difference": -212.0, "mean_absolute_difference_as_percent_of_the_mean_size": 9.5, "mean_absolute_difference_in_changes_between_members_as_percent_of_their_mean_size": 353.3}, "LDA against r2SCAN": {"on_each_member's_sign": {"agree": 2, "disagree": 0}, "on_each_pair's_order": {"agree": 0, "disagree": 1}, "mean_difference": 19.5, "mean_absolute_difference_as_percent_of_the_mean_size": 6.3, "mean_absolute_difference_in_changes_between_members_as_percent_of_their_mean_size": 620.0}}}]}